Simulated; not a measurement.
{"formula": "MnCuZn2", "space_group": "P4/mmm", "property": "magnetic ground state among collinear orders", "method": {"name": "r²SCAN", "program": "dft", "known_error": "On metals of V to Ni other than oxides and halides in our tests, it told rightly whether a magnet has a net moment or is an antiferromagnet in 82 of 96, made strong magnets' net moments 14% too large on average, and gave moments to 13 of 22 that have no magnetic order. Its competing phases and elements may have used any of our builds. Put on one zero, their energies agreed within 0.13 meV per atom in nine of ten, but about one magnetic run in fifty ended in another state."}, "notes": ["The moments are spins alone, and a site's is that within a sphere whose radius is about 0.4 of its atom's shortest bond.", "Plain r²SCAN's moments in the antiferromagnetic metals that we tested were about right where the measured ones are large, but 1 to 2 μB too high where those are about 2 μB or less. Plain r²SCAN also gives moments, small or large, to many metals that have no magnetic order."], "caution": "Some of these results are doubtful; see the notes after them.", "structure": {"cell": {"a": 2.826, "c": 6.722}, "sites": [["Mn", "1a", 0, 0, 0], ["Cu", "1b", 0, 0, 0.5], ["Zn", "2h", 0.5, 0.5, 0.2691]], "relaxed_in": "r²SCAN", "starting_structure": "a guess, made by putting other elements into a known structure and scaling its cell"}, "values": {"magnetic_order": "antiferromagnetic", "kind_of_order_is_decided_in_this_method": true, "net_moment_μB_per_formula_unit": 0.0, "site_moments_μB": {"Mn": [3.86, -3.86], "Zn": [0.04, -0.04]}, "list_of_orders": [{"order": "the ground state's order (spins opposed in none of the Mn–Mn pairs at 2.79 Å, none at 3.94 Å and all at 6.89 Å)", "energy_meV_per_magnetic_atom": -12.9}, {"order": "spins opposed in none of the Mn–Mn pairs at 2.79 Å, none at 3.94 Å and half at 6.89 Å", "energy_meV_per_magnetic_atom": -10.2}, {"order": "parallel spins", "energy_meV_per_magnetic_atom": 0}, {"order": "spins opposed in half of the Mn–Mn pairs at 2.79 Å, half at 3.94 Å and none at 6.89 Å", "energy_meV_per_magnetic_atom": 27}, {"order": "spins opposed in all of the Mn–Mn pairs at 2.79 Å, none at 3.94 Å and none at 6.89 Å", "energy_meV_per_magnetic_atom": 40}]}, "ground_state": {"method": "r²SCAN", "program": "dft", "energy_above_hull_meV_per_atom": 24}, "notes_on_the_results": {"notes": ["By their coarse meshes of k-points, the list's energies can be several meV off.", "Spins are parallel out to 6.32 Å, and opposed in all of the Mn–Mn pairs at 6.72 Å and in all at 7.29 Å. The spins form alternating (001) layers, 6.7 Å apart.", "This is the lowest state found from nine collinear starts. The list's distances and energies, per Mn, are from rougher runs with fewer k-points, on the structure to which parallel spins first relaxed. With the two compared states relaxed and with the full k-points, this state lies 10.5 meV per Mn below parallel spins. The list leaves out further states, from +46 up."]}}